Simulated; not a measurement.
{"series": "Selective deposition: each precursor on a layer of EtI [iodoethane] on bare Cu(111)", "what_changes": "the precursor", "about": "These values are gathered from the members' own records, and the series may have further members that aren't given here. A pair of members is compared in the methods that have both. The methods disagree on it if two put it in opposite orders, each by more than any stated margin, and it's otherwise too close to tell if one is within that margin. Signs are counted likewise. A percentage is null where the mean size is within the margin. Agreement between methods doesn't show that they're right.", "quantities": [{"quantity": "the whole precursor's adsorption energy on the full layer, in eV", "methods_and_checks": ["Plane-wave PAW DFT on slabs in the DFT code. Learned potentials proposed the structures, r²SCAN+rVV10 converged them, and any other method is a single point on those. Energies have no zero-point terms. Each member has the fastest of its searched reactions, by transition-state theory at 250 °C and 10 Pa, so the sort can change along the series. A product can fall back until its by-product leaves, or until a further step uses it up, which is assumed to take a second. An H atom that splits off an arriving molecule on a metal is assumed not to return. The layer is one packing in a small periodic cell, on an ideal slab, and a missing molecule repeats in every cell. A real layer has a range of gaps, and boundaries and dirt, and can spread aside to make room. A co-reactant can also change it, as by hydrolysing a silane's remaining ligands. So these numbers don't say whether a real film grows. No barrier in a layer has been checked against a measurement. Forty cases on layers were searched again, from another seed and with twice the effort. In r²SCAN+rVV10, 76 bound states moved by 0.06 eV on average (5% of the binding), and three were lower by 0.2 to 0.9 eV. 126 reactions' tops moved by 0.15 eV (13% of their mean distance from the gas's level): 12 were lower by 0.2 to 1.3 eV, and 14 higher by 0.2 to 1.0. So the fastest rate at 250 °C moved over a hundredfold on 17 of 75 faces. Both searches share their potentials and their rules for sites, and can miss the same path. These are calculated steps on ideal slabs, and no forecast of whether or where a film grows, even where the methods agree. A rule that we built on such steps called 22 of 50 published cases of selective deposition rightly (44%), where always saying “no selectivity” gets 25."], "members": [{"member": "Hf(NMe₂)₄ [tetrakis(dimethylamido)hafnium]", "r²SCAN+rVV10": -0.75, "rev-vdW-DF2": -0.63, "optB88-vdW": -0.89}, {"member": "HfCl₄ [hafnium tetrachloride]", "r²SCAN+rVV10": -0.52, "rev-vdW-DF2": -0.33, "optB88-vdW": -0.51}, {"member": "HfCp(NMe₂)₃ [(cyclopentadienyl)tris(dimethylamido)hafnium]", "r²SCAN+rVV10": -0.82, "rev-vdW-DF2": -0.7, "optB88-vdW": -0.96}, {"member": "Ru(EtCp)₂ [bis(ethylcyclopentadienyl)ruthenium]", "r²SCAN+rVV10": -0.73, "rev-vdW-DF2": -0.65, "optB88-vdW": -0.88}, {"member": "Ru(tmm)(CO)₃ [tricarbonyl(trimethylenemethane)ruthenium]", "r²SCAN+rVV10": -0.47, "rev-vdW-DF2": -0.36, "optB88-vdW": -0.53}, {"member": "RuO₄ [ruthenium tetroxide]", "r²SCAN+rVV10": -3.02, "rev-vdW-DF2": -2.18, "optB88-vdW": -2.4}], "agreement": {"margin": 0.1, "all methods": {"on_each_member's_sign": {"agree": 6, "disagree": 0}, "on_each_pair's_order": {"agree": 11, "disagree": 0, "too_close_to_tell": 4}}, "rev-vdW-DF2 against r²SCAN+rVV10": {"on_each_member's_sign": {"agree": 6, "disagree": 0}, "on_each_pair's_order": {"agree": 11, "disagree": 0, "too_close_to_tell": 4}, "mean_difference": 0.243, "mean_absolute_difference_as_percent_of_the_mean_size": 23.1, "mean_absolute_difference_in_changes_between_members_as_percent_of_their_mean_size": 29.6}, "optB88-vdW against r²SCAN+rVV10": {"on_each_member's_sign": {"agree": 6, "disagree": 0}, "on_each_pair's_order": {"agree": 11, "disagree": 0, "too_close_to_tell": 4}, "mean_difference": 0.0233, "mean_absolute_difference_as_percent_of_the_mean_size": 17.7, "mean_absolute_difference_in_changes_between_members_as_percent_of_their_mean_size": 32.0}}}, {"quantity": "the energy of the fastest reaction's top on the full layer, from the reactants, in eV", "methods_and_checks": ["Plane-wave PAW DFT on slabs in the DFT code. Learned potentials proposed the structures, r²SCAN+rVV10 converged them, and any other method is a single point on those. Energies have no zero-point terms. Each member has the fastest of its searched reactions, by transition-state theory at 250 °C and 10 Pa, so the sort can change along the series. A product can fall back until its by-product leaves, or until a further step uses it up, which is assumed to take a second. An H atom that splits off an arriving molecule on a metal is assumed not to return. The layer is one packing in a small periodic cell, on an ideal slab, and a missing molecule repeats in every cell. A real layer has a range of gaps, and boundaries and dirt, and can spread aside to make room. A co-reactant can also change it, as by hydrolysing a silane's remaining ligands. So these numbers don't say whether a real film grows. No barrier in a layer has been checked against a measurement. Forty cases on layers were searched again, from another seed and with twice the effort. In r²SCAN+rVV10, 76 bound states moved by 0.06 eV on average (5% of the binding), and three were lower by 0.2 to 0.9 eV. 126 reactions' tops moved by 0.15 eV (13% of their mean distance from the gas's level): 12 were lower by 0.2 to 1.3 eV, and 14 higher by 0.2 to 1.0. So the fastest rate at 250 °C moved over a hundredfold on 17 of 75 faces. Both searches share their potentials and their rules for sites, and can miss the same path. These are calculated steps on ideal slabs, and no forecast of whether or where a film grows, even where the methods agree. A rule that we built on such steps called 22 of 50 published cases of selective deposition rightly (44%), where always saying “no selectivity” gets 25."], "members": [{"member": "Hf(NMe₂)₄ [tetrakis(dimethylamido)hafnium]", "note": "Hf(NMe₂)₄ → C₈H₂₃HfN₄* + H*, by C–H scission. Its product has a HfC₈H₂₃N₄ with no bond to the face or the layer. Whether that would stay wasn't calculated. Somewhere on its path inhibitors have moved across the face, with no barrier calculated for that.", "r²SCAN+rVV10": 0.12, "rev-vdW-DF2": 0.28, "optB88-vdW": 0.02}, {"member": "HfCl₄ [hafnium tetrachloride]", "note": "[I]* + HfCl₄ → Cl* + [I]HfCl₃, where the inhibitor's group is in square brackets. Its top is a constrained structure, and no saddle. Its products apart lie higher still.", "r²SCAN+rVV10": -0.28, "rev-vdW-DF2": -0.2, "optB88-vdW": -0.38}, {"member": "HfCp(NMe₂)₃ [(cyclopentadienyl)tris(dimethylamido)hafnium]", "note": "HfCp(NMe₂)₃ → C₁₁H₂₂HfN₃* + H*, by C–H scission. Its product has a HfC₁₁H₂₂N₃ with no bond to the face or the layer. Whether that would stay wasn't calculated. Somewhere on its path inhibitors have moved across the face, with no barrier calculated for that.", "r²SCAN+rVV10": 0.06, "rev-vdW-DF2": 0.21, "optB88-vdW": -0.06}, {"member": "Ru(EtCp)₂ [bis(ethylcyclopentadienyl)ruthenium]", "note": "Ru(EtCp)₂ → C₁₄H₁₇Ru* + H*, by C–H scission.", "r²SCAN+rVV10": 1.06, "rev-vdW-DF2": 1.28, "optB88-vdW": 1.11}, {"member": "Ru(tmm)(CO)₃ [tricarbonyl(trimethylenemethane)ruthenium]", "note": "Ru(tmm)(CO)₃ → Ru(tmm)(CO)₂* + CO*. Its top is a constrained structure, and no saddle.", "r²SCAN+rVV10": 0.86, "rev-vdW-DF2": 1.13, "optB88-vdW": 0.9}, {"member": "RuO₄ [ruthenium tetroxide]", "note": "[C₂H₄]H* + RuO₄ → [C₂H₄]ORuO₂(OH)*, where the inhibitor's group is in square brackets. It's taken to have no barrier, which DFT didn't test."}], "agreement": {"margin": 0.1, "all methods": {"on_each_member's_sign": {"agree": 3, "disagree": 0, "too_close_to_tell": 2}, "on_each_pair's_order": {"agree": 9, "disagree": 0, "too_close_to_tell": 1}}, "rev-vdW-DF2 against r²SCAN+rVV10": {"on_each_member's_sign": {"agree": 4, "disagree": 0, "too_close_to_tell": 1}, "on_each_pair's_order": {"agree": 9, "disagree": 0, "too_close_to_tell": 1}, "mean_difference": 0.176, "mean_absolute_difference_as_percent_of_the_mean_size": 37.0, "mean_absolute_difference_in_changes_between_members_as_percent_of_their_mean_size": 12.9}, "optB88-vdW against r²SCAN+rVV10": {"on_each_member's_sign": {"agree": 3, "disagree": 0, "too_close_to_tell": 2}, "on_each_pair's_order": {"agree": 9, "disagree": 0, "too_close_to_tell": 1}, "mean_difference": -0.046, "mean_absolute_difference_as_percent_of_the_mean_size": 17.2, "mean_absolute_difference_in_changes_between_members_as_percent_of_their_mean_size": 13.8}}}, {"quantity": "the whole precursor's adsorption energy on the layer with one molecule missing, in eV", "methods_and_checks": ["Plane-wave PAW DFT on slabs in the DFT code. Learned potentials proposed the structures, r²SCAN+rVV10 converged them, and any other method is a single point on those. Energies have no zero-point terms. Each member has the fastest of its searched reactions, by transition-state theory at 250 °C and 10 Pa, so the sort can change along the series. A product can fall back until its by-product leaves, or until a further step uses it up, which is assumed to take a second. An H atom that splits off an arriving molecule on a metal is assumed not to return. The layer is one packing in a small periodic cell, on an ideal slab, and a missing molecule repeats in every cell. A real layer has a range of gaps, and boundaries and dirt, and can spread aside to make room. A co-reactant can also change it, as by hydrolysing a silane's remaining ligands. So these numbers don't say whether a real film grows. No barrier in a layer has been checked against a measurement. Forty cases on layers were searched again, from another seed and with twice the effort. In r²SCAN+rVV10, 76 bound states moved by 0.06 eV on average (5% of the binding), and three were lower by 0.2 to 0.9 eV. 126 reactions' tops moved by 0.15 eV (13% of their mean distance from the gas's level): 12 were lower by 0.2 to 1.3 eV, and 14 higher by 0.2 to 1.0. So the fastest rate at 250 °C moved over a hundredfold on 17 of 75 faces. Both searches share their potentials and their rules for sites, and can miss the same path. These are calculated steps on ideal slabs, and no forecast of whether or where a film grows, even where the methods agree. A rule that we built on such steps called 22 of 50 published cases of selective deposition rightly (44%), where always saying “no selectivity” gets 25."], "members": [{"member": "Hf(NMe₂)₄ [tetrakis(dimethylamido)hafnium]", "r²SCAN+rVV10": -1.1, "rev-vdW-DF2": -0.91, "optB88-vdW": -1.22}, {"member": "HfCl₄ [hafnium tetrachloride]", "r²SCAN+rVV10": -1.37, "rev-vdW-DF2": -0.95, "optB88-vdW": -1.08}, {"member": "HfCp(NMe₂)₃ [(cyclopentadienyl)tris(dimethylamido)hafnium]", "r²SCAN+rVV10": -1.19, "rev-vdW-DF2": -0.95, "optB88-vdW": -1.24}, {"member": "Ru(EtCp)₂ [bis(ethylcyclopentadienyl)ruthenium]", "r²SCAN+rVV10": -1.12, "rev-vdW-DF2": -0.93, "optB88-vdW": -1.23}, {"member": "Ru(tmm)(CO)₃ [tricarbonyl(trimethylenemethane)ruthenium]", "r²SCAN+rVV10": -0.78, "rev-vdW-DF2": -0.62, "optB88-vdW": -0.84}, {"member": "RuO₄ [ruthenium tetroxide]", "r²SCAN+rVV10": -3.74, "rev-vdW-DF2": -2.74, "optB88-vdW": -2.9}], "agreement": {"margin": 0.1, "all methods": {"on_each_member's_sign": {"agree": 6, "disagree": 0}, "on_each_pair's_order": {"agree": 9, "disagree": 3, "too_close_to_tell": 3}}, "rev-vdW-DF2 against r²SCAN+rVV10": {"on_each_member's_sign": {"agree": 6, "disagree": 0}, "on_each_pair's_order": {"agree": 9, "disagree": 0, "too_close_to_tell": 6}, "mean_difference": 0.367, "mean_absolute_difference_as_percent_of_the_mean_size": 23.7, "mean_absolute_difference_in_changes_between_members_as_percent_of_their_mean_size": 31.5}, "optB88-vdW against r²SCAN+rVV10": {"on_each_member's_sign": {"agree": 6, "disagree": 0}, "on_each_pair's_order": {"agree": 9, "disagree": 3, "too_close_to_tell": 3}, "mean_difference": 0.132, "mean_absolute_difference_as_percent_of_the_mean_size": 15.8, "mean_absolute_difference_in_changes_between_members_as_percent_of_their_mean_size": 38.3}}}, {"quantity": "the energy of the fastest reaction's top on the layer with one molecule missing, from the reactants, in eV", "methods_and_checks": ["Plane-wave PAW DFT on slabs in the DFT code. Learned potentials proposed the structures, r²SCAN+rVV10 converged them, and any other method is a single point on those. Energies have no zero-point terms. Each member has the fastest of its searched reactions, by transition-state theory at 250 °C and 10 Pa, so the sort can change along the series. A product can fall back until its by-product leaves, or until a further step uses it up, which is assumed to take a second. An H atom that splits off an arriving molecule on a metal is assumed not to return. The layer is one packing in a small periodic cell, on an ideal slab, and a missing molecule repeats in every cell. A real layer has a range of gaps, and boundaries and dirt, and can spread aside to make room. A co-reactant can also change it, as by hydrolysing a silane's remaining ligands. So these numbers don't say whether a real film grows. No barrier in a layer has been checked against a measurement. Forty cases on layers were searched again, from another seed and with twice the effort. In r²SCAN+rVV10, 76 bound states moved by 0.06 eV on average (5% of the binding), and three were lower by 0.2 to 0.9 eV. 126 reactions' tops moved by 0.15 eV (13% of their mean distance from the gas's level): 12 were lower by 0.2 to 1.3 eV, and 14 higher by 0.2 to 1.0. So the fastest rate at 250 °C moved over a hundredfold on 17 of 75 faces. Both searches share their potentials and their rules for sites, and can miss the same path. These are calculated steps on ideal slabs, and no forecast of whether or where a film grows, even where the methods agree. A rule that we built on such steps called 22 of 50 published cases of selective deposition rightly (44%), where always saying “no selectivity” gets 25."], "members": [{"member": "Hf(NMe₂)₄ [tetrakis(dimethylamido)hafnium]", "note": "Hf(NMe₂)₄ → C₈H₂₃HfN₄* + H*, by C–H scission.", "r²SCAN+rVV10": -0.42, "rev-vdW-DF2": -0.19, "optB88-vdW": -0.45}, {"member": "HfCl₄ [hafnium tetrachloride]", "note": "HfCl₄ → HfCl₃* + Cl*.", "r²SCAN+rVV10": -1.14, "rev-vdW-DF2": -0.71, "optB88-vdW": -0.82}, {"member": "HfCp(NMe₂)₃ [(cyclopentadienyl)tris(dimethylamido)hafnium]", "note": "HfCp(NMe₂)₃ → C₁₁H₂₂HfN₃* + H*, by C–H scission. Its product has a HfC₁₁H₂₂N₃ with no bond to the face or the layer. Whether that would stay wasn't calculated.", "r²SCAN+rVV10": -0.43, "rev-vdW-DF2": -0.23, "optB88-vdW": -0.49}, {"member": "Ru(EtCp)₂ [bis(ethylcyclopentadienyl)ruthenium]", "note": "Ru(EtCp)₂ → C₁₄H₁₇Ru* + H*, by C–H scission.", "r²SCAN+rVV10": -0.02, "rev-vdW-DF2": 0.21, "optB88-vdW": 0.01}, {"member": "Ru(tmm)(CO)₃ [tricarbonyl(trimethylenemethane)ruthenium]", "note": "Ru(tmm)(CO)₃ → Ru(tmm)(CO)₂* + CO*. Somewhere on its path inhibitors have moved across the face, with no barrier calculated for that.", "r²SCAN+rVV10": -0.58, "rev-vdW-DF2": -0.07, "optB88-vdW": -0.18}, {"member": "RuO₄ [ruthenium tetroxide]", "note": "RuO₄ → RuO₃* + O*.", "r²SCAN+rVV10": -3.06, "rev-vdW-DF2": -2.03, "optB88-vdW": -2.15}], "agreement": {"margin": 0.1, "all methods": {"on_each_member's_sign": {"agree": 4, "disagree": 0, "too_close_to_tell": 2}, "on_each_pair's_order": {"agree": 12, "disagree": 2, "too_close_to_tell": 1}}, "rev-vdW-DF2 against r²SCAN+rVV10": {"on_each_member's_sign": {"agree": 4, "disagree": 0, "too_close_to_tell": 2}, "on_each_pair's_order": {"agree": 12, "disagree": 2, "too_close_to_tell": 1}, "mean_difference": 0.438, "mean_absolute_difference_as_percent_of_the_mean_size": 46.5, "mean_absolute_difference_in_changes_between_members_as_percent_of_their_mean_size": 29.6}, "optB88-vdW against r²SCAN+rVV10": {"on_each_member's_sign": {"agree": 5, "disagree": 0, "too_close_to_tell": 1}, "on_each_pair's_order": {"agree": 12, "disagree": 2, "too_close_to_tell": 1}, "mean_difference": 0.262, "mean_absolute_difference_as_percent_of_the_mean_size": 31.0, "mean_absolute_difference_in_changes_between_members_as_percent_of_their_mean_size": 36.7}}}]}